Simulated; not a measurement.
{"material": "R-3m MgB₉N(0001) on F-43m CdTe(111)B", "family": "junctions of semiconductors and insulators", "design": {"substrate": "CdTe", "film": "MgB9N", "fit": 1}, "method": "One abrupt interface between two stoichiometric slabs in vacuum, at 0 K, with the film strained to the substrate. Indices are on the axes of each space group's standard setting. Each crystal was relaxed beforehand in r²SCAN+rVV10 in VASP. The learned potential PET-MAD ranked its faces and endings, and with D3 chose the arrangement, and but for magnetic metals and some other magnets set the film's thinning and inner displacements and each slab's far face, which DFT holds as they are. r²SCAN+rVV10 in our DFT code (PAW, 480 eV, dipole correction) relaxed up to 6 Å on each side of the interface, and the same atoms of each slab alone, for up to three pairs of endings. The values are those of the pair with the highest work of separation less the cost of its two cuts, which is the potential's less what the bare slabs gain in DFT. Band edges are those of the unstrained bulk crystals in HSE06, plus any spin–orbit shift from r²SCAN in VASP, lined up by the atoms' potentials in each slab's middle, and followed to the interface along any field there.", "check_against_measurements": {"summary": "The valence offsets were compared with published measurements on 103 pairs, whatever face was measured, and the conduction offsets on 40, many of them derived from measured gaps. They were 0.91 and 0.93 eV off (root mean square). Half of the valence offsets were within 0.38 eV, but 19 missed by over 1 eV, and the worst by 3.9 eV. Sorted afterwards, those with a face that is said to be made neutral by a partly filled plane, or with a warning of a field, did no better than predicting no change, and those with a gap of over 6 eV were about 1.2 eV off. The work and the dipole are unchecked. About a fifth of the library was added after this comparison: most of its magnets, ordered alloys and semimetals, every crystal of over 24 atoms, and those with Pr, Nd or a noble gas.", "properties": {"valence offset": {"bar": "missed, with a mean error in a change of 0.92 eV, against a bar of 0.35 and 1.76 for predicting no change", "least_change_taken_as_resolved": "0.95 eV"}, "conduction offset": {"bar": "missed, with a mean error in a change of 0.70 eV, against a bar of 0.35 and 1.42 for predicting no change", "least_change_taken_as_resolved": "0.95 eV"}}}, "known_limit": "Our DFT code often warns that a k-mesh, which is shifted off Γ, lacks the crystal's symmetry. For 107 bulk crystals with that warning, the HSE06 gaps were within 0.1 eV of VASP's. Its effect on the slabs is untested.", "warnings": ["Nothing tests how far the two crystals would react in time, or whether this interface could be grown. Other faces, endings or oxygen contents can give very different values."], "caution": "Some of these results are doubtful; see the notes after them.", "substrate": {"formula": "CdTe", "space_group": "F-43m", "lattice_lengths_A": [6.527, 6.527, 6.527], "face": "(111)B", "cells_in_the_ending": 4, "outer_planes_before_relaxing": "Te₃, Cd₄ at 0.9 Å", "on_the_relaxed_bare_face": "each element's outermost atom lies at a depth of 0.0 Å for Te and 1.2 Å for Cd", "hse06_gap_eV": 1.29, "r2scan_rvv10_gap_without_spin_orbit_coupling_eV": 1.17, "spin_orbit_coupling_included": true, "bare_ionisation_energy_eV": 5.96, "bare_electron_affinity_eV": 4.66}, "film": {"formula": "MgB9N", "space_group": "R-3m", "lattice_lengths_A": [5.476, 5.476, 19.963], "face": "(0001)", "cells_in_the_ending": 1, "outer_planes_before_relaxing": "MgB₃, B₃ at 1.4 Å, N at 2.1 Å, B₃ at 2.4 Å", "on_the_relaxed_bare_face": "each element's outermost atom lies at a depth of 0.0 Å for B, 0.2 Å for Mg and 2.2 Å for N", "note": "The lattice lengths are the unstrained crystal's, and the bare levels the strained film's.", "hse06_gap_eV": 2.35, "r2scan_rvv10_gap_without_spin_orbit_coupling_eV": 1.86, "spin_orbit_coupling_included": false, "bare_ionisation_energy_eV": 5.25, "bare_electron_affinity_eV": 2.9}, "fit": "3 cells of MgB₉N(0001) on 4 of CdTe(111)B, with [1-100] along [10-1], in 73.8 Å² and 246 atoms; the film is strained by −2.7% and −2.7% in the plane and +1.6% along its normal", "values": {"valence_offset_eV": 0.08, "conduction_offset_eV": 1.14, "work_of_separation_J_per_m2": 1.02, "shortest_distance_across_A": 2.34, "interface_dipole_eV": -0.62, "alignment": "between types I and II, as the two valence edges are nearly level"}, "standard_errors": {}, "definitions": {"valence_offset_eV": "The film's valence edge less the substrate's.", "conduction_offset_eV": "The film's conduction edge less the substrate's.", "work_of_separation_J_per_m2": "The energy to part the interface into two relaxed slabs, with the film still strained.", "shortest_distance_across_A": "The shortest distance between an atom of the substrate and one of the film.", "interface_dipole_eV": "How far joining raises the film's levels against the substrate's, from where a common vacuum level puts them."}, "search": ["the learned potential PET-MAD, with D3's dispersion, relaxed 32 placings of 2 pairs of endings, and has a work of separation of 1.15 J/m² for this one", "CdTe(111)B is made neutral by a partly filled outer plane, and ends, before relaxing and in 4 cells of its face, in Te₃, Cd₄ at 0.9 Å", "MgB₉N ends, before relaxing and in one cell of its face, in MgB₃, B₃ at 1.4 Å, N at 2.1 Å, B₃ at 2.4 Å"], "other_endings": ["in the same DFT with CdTe ending in Cd, Te₄ at 2.8 Å, which ranks 0.10 J/m² behind: valence offset −0.25 eV, conduction offset +0.82 eV, dipole −0.23 eV and work of separation 0.79 J/m², with a bare ionisation energy of 5.24 eV for CdTe and B–Cd nearest across (its joined cell's furthest atom, of Cd, moved 1.69 Å; less sure, for a field in a slab, next to no gap in the joined cell, states deep in a bare slab's gap, a rearranged joined cell and a rearranged bare slab)"], "bonding": "shortest distance across 2.34 Å (B–Te, the film's atom first); contacts within 1.17 times their covalent radii and 0.7 Å of both atoms' shortest: B–Te 6.8 per nm² at 2.34–2.53 Å, B–Cd 4.1 per nm² at 2.40–2.44 Å, Mg–Te 4.1 per nm² at 2.75–2.77 Å, Mg–Cd 4.1 per nm² at 2.97–3.03 Å", "structure": {"cell_A": [[9.23, 0.0, 0.0], [4.615, 7.994, 0.0], [0.0, 0.0, 56.0]], "symbols": "Te Cd Cd Cd Cd Te Te Te Te Cd Cd Cd Cd Te Te Te Te Cd Cd Cd Cd Te Te Te Te Cd Cd Cd Cd Te Te Te Te Cd Cd Cd Cd Te Te Te Te Cd Cd Cd Cd Te Te Te Mg B B B B B B N B B B B B B N B B B B B B Mg Mg B B B B B B N B B B B B B N B B B B B B Mg Mg B B B B B B N B B B B B B N B B B B B B Mg Mg B B B B B B N B B B B B B N B B B B B B Mg Mg B B B B B B N B B B B B B N B B B B B B Mg Mg B B B B B B N B B B B B B N B B B B B B Mg Mg B B B B B B N B B B B B B N B B B B B B Mg Mg B B B B B B N B B B B B B N B B B B B B Mg Mg B B B B B B N B B B B B B N B B B B B B Mg", "substrate_atoms": 48, "positions_from_the_learned_potential_A": [[2.31, 4.0, 7.02], [2.31, 1.56, 8.71], [4.42, 5.21, 8.72], [6.93, 1.34, 9.82], [9.44, 5.22, 8.72], [4.59, 2.68, 10.03], [6.93, 6.67, 9.37], [9.26, 2.68, 10.03], [11.54, 6.64, 10.03], [4.62, 2.66, 12.8], [6.92, 6.66, 12.8], [9.23, 2.66, 12.8], [11.54, 6.66, 12.8], [6.92, 4.0, 13.75], [4.62, -0.0, 13.75], [2.31, 4.0, 13.75], [0.0, 0.0, 13.75], [6.92, 4.0, 16.57], [4.62, -0.0, 16.57], [2.31, 4.0, 16.57], [0.0, 0.0, 16.57], [9.23, 5.33, 17.51], [6.92, 1.33, 17.51], [4.62, 5.33, 17.51], [2.31, 1.33, 17.51], [9.23, 5.33, 20.34], [6.92, 1.33, 20.34], [4.62, 5.33, 20.34], [2.31, 1.33, 20.34], [11.54, 6.66, 21.28], [9.23, 2.66, 21.28], [6.92, 6.66, 21.28], [4.62, 2.66, 21.28], [11.59, 6.77, 24.19], [9.22, 2.73, 24.08], [6.94, 6.62, 24.08], [4.52, 2.69, 24.05], [0.13, 0.09, 25.09], [11.51, 4.05, 25.12], [4.56, 0.06, 25.05], [6.84, 3.95, 24.97], [0.82, 1.01, 27.74], [2.78, 3.2, 27.79], [3.83, 0.18, 27.77], [6.73, 3.54, 27.82], [4.74, 5.65, 28.28], [6.95, 0.75, 28.15], [9.0, 5.16, 28.17], [2.52, 1.56, 48.98], [3.13, 4.24, 48.88], [4.52, 3.44, 48.87], [4.52, 5.04, 48.88], [6.59, 1.57, 47.68], [5.1, 2.43, 47.68], [5.1, 0.71, 47.68], [2.53, 1.57, 46.9], [3.97, 1.57, 46.6], [6.42, 0.16, 46.6], [6.42, 2.98, 46.6], [2.62, 4.23, 45.98], [4.78, 2.98, 45.98], [4.79, 5.48, 45.98], [4.06, 4.23, 45.62], [4.6, 1.57, 44.93], [6.11, 0.7, 44.93], [6.1, 2.44, 44.93], [3.52, 1.56, 43.64], [11.26, 7.76, 43.64], [6.64, 3.38, 43.64], [4.06, 4.24, 43.54], [5.6, 1.57, 42.29], [6.15, 4.25, 42.18], [12.25, 6.04, 42.18], [3.03, 2.43, 42.19], [5.07, 4.24, 40.89], [3.56, 5.11, 40.89], [3.56, 3.36, 40.89], [5.6, 1.57, 40.21], [7.04, 1.57, 39.86], [4.89, 2.82, 39.86], [4.88, 0.33, 39.85], [5.7, 4.24, 39.21], [12.47, 5.65, 39.21], [3.25, 2.81, 39.21], [7.14, 4.24, 38.85], [3.05, 4.23, 38.18], [4.57, 3.36, 38.18], [4.56, 5.11, 38.17], [6.59, 1.56, 36.88], [5.11, 2.43, 36.88], [5.1, 0.71, 36.88], [7.14, 4.24, 36.78], [4.06, 4.24, 35.53], [4.61, 1.58, 35.42], [6.09, 0.71, 35.42], [6.11, 2.43, 35.43], [3.53, 1.58, 34.13], [11.26, 7.78, 34.14], [6.64, 3.37, 34.13], [4.07, 4.23, 33.44], [5.51, 4.23, 33.07], [3.35, 5.48, 33.08], [3.34, 2.99, 33.08], [4.17, 1.57, 32.48], [6.34, 0.33, 32.46], [6.32, 2.83, 32.45], [5.61, 1.57, 32.14], [6.13, 4.22, 31.35], [12.25, 6.01, 31.37], [3.02, 2.43, 31.39], [5.02, 4.1, 30.08], [3.52, 4.99, 30.13], [3.54, 3.35, 30.05], [5.15, 1.62, 30.14], [11.75, 6.89, 48.98], [7.75, 1.58, 48.88], [9.13, 0.78, 48.87], [9.14, 2.37, 48.88], [6.59, 6.9, 47.68], [5.1, 7.76, 47.68], [5.1, 6.04, 47.68], [11.76, 6.9, 46.9], [13.2, 6.9, 46.6], [6.42, 5.49, 46.6], [1.8, 0.32, 46.6], [7.24, 1.57, 45.98], [9.4, 0.32, 45.98], [9.4, 2.82, 45.98], [8.68, 1.57, 45.62], [4.6, 6.9, 44.93], [6.11, 6.03, 44.93], [6.1, 7.77, 44.93], [12.75, 6.89, 43.64], [6.65, 5.1, 43.64], [2.02, 0.71, 43.64], [8.68, 1.57, 43.54], [5.6, 6.9, 42.29], [1.54, 1.58, 42.18], [7.63, 3.37, 42.18], [12.26, 7.76, 42.19], [9.69, 1.58, 40.89], [8.17, 2.45, 40.89], [8.18, 0.7, 40.89], [5.6, 6.9, 40.21], [7.04, 6.9, 39.86], [0.27, 0.16, 39.86], [4.88, 5.66, 39.85], [1.09, 1.58, 39.21], [7.86, 2.99, 39.21], [7.86, 0.15, 39.21], [2.52, 1.57, 38.85], [7.67, 1.57, 38.18], [9.18, 0.7, 38.18], [9.18, 2.44, 38.17], [6.59, 6.89, 36.88], [5.11, 7.76, 36.88], [5.1, 6.04, 36.88], [2.53, 1.57, 36.78], [8.68, 1.57, 35.53], [4.61, 6.91, 35.42], [6.09, 6.04, 35.42], [6.11, 7.76, 35.43], [12.77, 6.9, 34.13], [6.63, 5.11, 34.12], [2.03, 0.7, 34.14], [8.68, 1.57, 33.45], [10.12, 1.57, 33.1], [7.96, 2.83, 33.1], [7.97, 0.32, 33.08], [4.16, 6.89, 32.44], [6.32, 5.64, 32.44], [1.7, 0.14, 32.49], [5.6, 6.89, 32.16], [1.49, 1.56, 31.39], [7.66, 3.39, 31.41], [12.28, 7.77, 31.38], [9.69, 1.5, 30.02], [8.39, 2.35, 30.4], [8.19, 0.69, 30.09], [5.89, 7.27, 30.17], [7.13, 4.23, 48.98], [7.75, 6.91, 48.88], [9.13, 6.11, 48.87], [9.14, 7.7, 48.88], [11.21, 4.23, 47.68], [9.72, 5.1, 47.68], [9.72, 3.37, 47.68], [7.14, 4.23, 46.9], [8.59, 4.23, 46.6], [1.8, 2.82, 46.6], [11.03, 5.65, 46.6], [7.24, 6.9, 45.98], [9.4, 5.65, 45.98], [4.79, 0.15, 45.98], [8.68, 6.9, 45.62], [9.21, 4.23, 44.93], [10.72, 3.36, 44.93], [10.72, 5.11, 44.93], [8.13, 4.23, 43.64], [2.03, 2.43, 43.64], [11.25, 6.04, 43.64], [8.68, 6.9, 43.54], [10.22, 4.24, 42.29], [10.77, 6.91, 42.18], [3.02, 0.71, 42.18], [7.64, 5.1, 42.19], [9.69, 6.91, 40.89], [8.17, 7.77, 40.89], [8.18, 6.03, 40.89], [10.22, 4.24, 40.21], [11.66, 4.23, 39.86], [9.5, 5.48, 39.86], [9.49, 2.99, 39.85], [10.32, 6.9, 39.21], [3.24, 0.32, 39.21], [7.86, 5.48, 39.21], [11.75, 6.9, 38.85], [7.67, 6.9, 38.18], [9.18, 6.03, 38.18], [9.18, 7.77, 38.17], [11.21, 4.23, 36.88], [9.72, 5.1, 36.88], [9.71, 3.38, 36.88], [11.76, 6.9, 36.78], [8.68, 6.9, 35.53], [9.23, 4.25, 35.42], [10.71, 3.37, 35.42], [10.72, 5.1, 35.43], [8.14, 4.25, 34.13], [2.03, 2.44, 34.14], [11.26, 6.03, 34.14], [8.68, 6.9, 33.45], [10.13, 6.9, 33.1], [3.35, 0.15, 33.1], [7.95, 5.66, 33.08], [8.77, 4.26, 32.46], [10.93, 2.99, 32.48], [10.95, 5.49, 32.47], [10.22, 4.24, 32.16], [10.78, 6.91, 31.42], [3.03, 0.68, 31.4], [7.64, 5.13, 31.37], [9.53, 7.04, 30.41], [8.15, 7.75, 30.05], [8.15, 6.08, 30.09], [10.42, 3.84, 30.17]], "relaxed_positions_A": [[2.31, 4.0, 7.02], [2.31, 1.56, 8.71], [4.42, 5.21, 8.72], [6.93, 1.34, 9.82], [9.44, 5.22, 8.72], [4.59, 2.68, 10.03], [6.93, 6.67, 9.37], [9.26, 2.68, 10.03], [11.54, 6.64, 10.03], [4.62, 2.66, 12.8], [6.92, 6.66, 12.8], [9.23, 2.66, 12.8], [11.54, 6.66, 12.8], [6.92, 4.0, 13.75], [4.62, 0.0, 13.75], [2.31, 4.0, 13.75], [0.0, 0.0, 13.75], [6.92, 4.0, 16.57], [4.62, 0.0, 16.57], [2.31, 4.0, 16.57], [0.0, 0.0, 16.57], [9.23, 5.33, 17.51], [6.92, 1.33, 17.51], [4.62, 5.33, 17.51], [2.31, 1.33, 17.51], [9.23, 5.33, 20.34], [6.92, 1.33, 20.34], [4.62, 5.33, 20.34], [2.31, 1.33, 20.34], [11.54, 6.66, 21.28], [9.23, 2.66, 21.28], [6.92, 6.66, 21.28], [4.62, 2.66, 21.28], [11.64, 6.74, 24.17], [9.27, 2.72, 24.09], [7.03, 6.67, 24.08], [4.69, 2.77, 24.09], [0.16, 0.07, 25.06], [11.59, 4.03, 25.09], [4.67, 0.09, 25.02], [7.0, 4.05, 25.11], [0.83, 1.0, 27.73], [2.93, 3.12, 27.76], [3.8, 0.36, 27.75], [7.03, 4.09, 28.07], [4.66, 5.67, 28.22], [7.01, 1.25, 28.2], [9.53, 5.5, 28.24], [2.47, 1.51, 48.94], [3.08, 4.19, 48.84], [4.47, 3.39, 48.83], [4.47, 4.98, 48.85], [6.54, 1.52, 47.64], [5.05, 2.38, 47.64], [5.05, 0.65, 47.65], [2.47, 1.51, 46.87], [3.92, 1.51, 46.57], [6.36, 0.1, 46.57], [6.36, 2.93, 46.56], [2.57, 4.18, 45.94], [4.73, 2.93, 45.94], [4.73, 5.43, 45.94], [4.01, 4.18, 45.59], [4.54, 1.51, 44.89], [6.05, 0.65, 44.9], [6.05, 2.39, 44.89], [3.47, 1.51, 43.61], [11.21, 7.71, 43.61], [6.59, 3.32, 43.6], [4.01, 4.18, 43.51], [5.55, 1.52, 42.25], [6.1, 4.19, 42.14], [12.2, 5.99, 42.15], [2.98, 2.38, 42.16], [5.02, 4.19, 40.85], [3.5, 5.06, 40.85], [3.51, 3.31, 40.86], [5.55, 1.52, 40.18], [6.99, 1.51, 39.82], [4.83, 2.77, 39.82], [4.83, 0.27, 39.82], [5.65, 4.19, 39.17], [12.42, 5.6, 39.17], [3.2, 2.76, 39.18], [7.09, 4.18, 38.81], [3.0, 4.18, 38.14], [4.52, 3.31, 38.14], [4.51, 5.06, 38.14], [6.54, 1.51, 36.85], [5.06, 2.38, 36.85], [5.05, 0.66, 36.84], [7.09, 4.18, 36.75], [4.01, 4.18, 35.49], [4.56, 1.53, 35.38], [6.04, 0.66, 35.38], [6.06, 2.38, 35.4], [3.48, 1.52, 34.12], [11.2, 7.72, 34.09], [6.59, 3.31, 34.1], [4.02, 4.19, 33.42], [5.45, 4.18, 33.06], [3.29, 5.43, 33.05], [3.29, 2.94, 33.09], [4.11, 1.52, 32.47], [6.28, 0.27, 32.41], [6.28, 2.76, 32.42], [5.55, 1.52, 32.12], [6.08, 4.18, 31.35], [12.2, 5.96, 31.34], [2.99, 2.39, 31.41], [4.97, 4.03, 30.12], [3.49, 4.95, 30.11], [3.52, 3.3, 30.07], [5.08, 1.55, 30.15], [11.7, 6.84, 48.94], [7.7, 1.53, 48.84], [9.08, 0.72, 48.83], [9.08, 2.32, 48.85], [6.54, 6.85, 47.64], [5.05, 7.71, 47.64], [5.05, 5.98, 47.65], [11.7, 6.84, 46.87], [13.15, 6.84, 46.57], [6.36, 5.43, 46.57], [1.75, 0.26, 46.56], [7.18, 1.52, 45.94], [9.35, 0.27, 45.94], [9.35, 2.76, 45.94], [8.63, 1.51, 45.59], [4.54, 6.84, 44.89], [6.05, 5.97, 44.9], [6.05, 7.72, 44.89], [12.7, 6.84, 43.61], [6.6, 5.04, 43.61], [1.97, 0.66, 43.6], [8.63, 1.52, 43.51], [5.55, 6.85, 42.25], [1.49, 1.53, 42.14], [7.58, 3.32, 42.15], [12.21, 7.71, 42.16], [9.64, 1.52, 40.85], [8.12, 2.39, 40.85], [8.13, 0.64, 40.86], [5.55, 6.85, 40.18], [6.99, 6.84, 39.82], [0.22, 0.1, 39.82], [4.83, 5.6, 39.82], [1.03, 1.52, 39.17], [7.8, 2.93, 39.17], [7.81, 0.1, 39.18], [2.47, 1.52, 38.81], [7.62, 1.51, 38.14], [9.13, 0.64, 38.14], [9.13, 2.39, 38.14], [6.54, 6.84, 36.85], [5.06, 7.71, 36.85], [5.05, 5.99, 36.84], [2.48, 1.52, 36.75], [8.63, 1.52, 35.49], [4.56, 6.86, 35.38], [6.04, 5.99, 35.38], [6.06, 7.71, 35.4], [12.71, 6.85, 34.09], [6.59, 5.05, 34.09], [1.98, 0.65, 34.12], [8.62, 1.52, 33.42], [10.07, 1.52, 33.08], [7.91, 2.77, 33.05], [7.91, 0.27, 33.05], [4.11, 6.84, 32.41], [6.27, 5.6, 32.42], [1.66, 0.1, 32.47], [5.55, 6.85, 32.12], [1.46, 1.52, 31.4], [7.6, 3.32, 31.35], [12.22, 7.71, 31.35], [9.65, 1.5, 30.04], [8.3, 2.39, 30.15], [8.22, 0.67, 30.12], [5.81, 7.27, 30.15], [7.08, 4.17, 48.94], [7.7, 6.85, 48.84], [9.08, 6.05, 48.83], [9.08, 7.65, 48.85], [11.16, 4.18, 47.64], [9.66, 5.04, 47.64], [9.67, 3.32, 47.65], [7.09, 4.18, 46.87], [8.54, 4.18, 46.57], [1.75, 2.77, 46.57], [10.98, 5.59, 46.56], [7.18, 6.84, 45.94], [9.35, 5.59, 45.94], [4.73, 0.1, 45.94], [8.63, 6.84, 45.59], [9.16, 4.18, 44.89], [10.67, 3.31, 44.9], [10.67, 5.05, 44.89], [8.08, 4.17, 43.61], [1.98, 2.38, 43.61], [11.2, 5.99, 43.6], [8.63, 6.85, 43.51], [10.16, 4.18, 42.25], [10.72, 6.86, 42.14], [2.96, 0.66, 42.15], [7.59, 5.04, 42.16], [9.64, 6.85, 40.85], [8.12, 7.72, 40.85], [8.13, 5.97, 40.86], [10.17, 4.18, 40.18], [11.61, 4.18, 39.82], [9.45, 5.43, 39.82], [9.44, 2.94, 39.82], [10.26, 6.85, 39.17], [3.19, 0.27, 39.17], [7.81, 5.43, 39.18], [11.7, 6.85, 38.81], [7.62, 6.84, 38.14], [9.13, 5.97, 38.14], [9.13, 7.72, 38.14], [11.16, 4.17, 36.85], [9.67, 5.04, 36.85], [9.66, 3.32, 36.84], [11.71, 6.85, 36.75], [8.63, 6.85, 35.49], [9.18, 4.19, 35.38], [10.66, 3.32, 35.38], [10.67, 5.04, 35.4], [8.1, 4.19, 34.09], [1.97, 2.39, 34.12], [11.2, 5.98, 34.09], [8.63, 6.85, 33.42], [10.07, 6.85, 33.05], [3.29, 0.1, 33.09], [7.91, 5.6, 33.05], [8.73, 4.19, 32.41], [10.89, 2.93, 32.46], [10.88, 5.43, 32.41], [10.17, 4.18, 32.11], [10.7, 6.86, 31.34], [2.98, 0.64, 31.42], [7.58, 5.07, 31.35], [9.56, 6.94, 30.12], [8.12, 7.73, 30.09], [8.02, 6.11, 30.12], [10.4, 3.72, 30.15]], "largest_force_eV_per_A": 0.047}, "notes_on_the_results": {"warnings": ["CdTe's bare levels, and so the dipole, are those of its partly filled plane, and may be far from a real surface's. So may the line-up, where the crystals hardly bond.", "The slab of MgB₉N carries a field, by which its levels are put 0.21 eV lower at the interface than in its middle. The values are less sure for that.", "Alone, the slab of MgB₉N has states deep in its gap, as a face that isn't fully reconstructed does. Its bare levels, the dipole and the work may therefore be far from a real surface's, and so may the line-up where the crystals hardly bond.", "The joined cell has next to no gap in r²SCAN, so the offsets depend on how the states there are filled.", "The joined cell has rearranged, moving an atom of Cd in CdTe by 1.3 Å, and another search could end elsewhere."]}, "run_times": ["structure search with the learned potential PET-MAD and D3 (246 atoms): 640 s on 16 vCPUs (AMD EPYC).", "r²SCAN+rVV10 potentials and edges of a bulk crystal in our DFT code, 2 runs (2 to 22 atoms): 4 s each on 16 vCPUs (AMD EPYC).", "HSE06 band edges of a bulk crystal in our DFT code, 2 runs (2 to 22 atoms): 9 to 10 s each on 16 vCPUs (AMD EPYC, Intel Xeon).", "r²SCAN+rVV10 relaxation of a slab in our DFT code, 6 runs (48 to 246 atoms): 66 to 2,046 s each on 16 vCPUs (AMD EPYC, Intel Xeon).", "r²SCAN+rVV10 single point of a slab in our DFT code, 5 runs (48 to 246 atoms): 101 to 715 s each on 16 vCPUs (AMD EPYC, Intel Xeon)."]}